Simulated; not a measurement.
{"material": "P4₁2₁2 TeO₂(101) on I4/mmm CaO₂(001)", "family": "junctions of semiconductors and insulators", "design": {"substrate": "CaO2", "film": "TeO2", "fit": 1}, "method": "One abrupt interface between two stoichiometric slabs in vacuum, at 0 K, with the film strained to the substrate. Indices are on the axes of each space group's standard setting. Each crystal was relaxed beforehand in r²SCAN+rVV10 in VASP. The learned potential PET-MAD ranked its faces and endings, and with D3 chose the arrangement, and but for magnetic metals and some other magnets set the film's thinning and inner displacements and each slab's far face, which DFT holds as they are. r²SCAN+rVV10 in our DFT code (PAW, 480 eV, dipole correction) relaxed up to 6 Å on each side of the interface, and the same atoms of each slab alone, for up to three pairs of endings. The values are those of the pair with the highest work of separation less the cost of its two cuts, which is the potential's less what the bare slabs gain in DFT. Band edges are those of the unstrained bulk crystals in HSE06, plus any spin–orbit shift from r²SCAN in VASP, lined up by the atoms' potentials in each slab's middle, and followed to the interface along any field there.", "check_against_measurements": {"summary": "The valence offsets were compared with published measurements on 103 pairs, whatever face was measured, and the conduction offsets on 40, many of them derived from measured gaps. They were 0.91 and 0.93 eV off (root mean square). Half of the valence offsets were within 0.38 eV, but 19 missed by over 1 eV, and the worst by 3.9 eV. Sorted afterwards, those with a face that is said to be made neutral by a partly filled plane, or with a warning of a field, did no better than predicting no change, and those with a gap of over 6 eV were about 1.2 eV off. The work and the dipole are unchecked. About a fifth of the library was added after this comparison: most of its magnets, ordered alloys and semimetals, every crystal of over 24 atoms, and those with Pr, Nd or a noble gas.", "properties": {"valence offset": {"bar": "missed, with a mean error in a change of 0.92 eV, against a bar of 0.35 and 1.76 for predicting no change", "least_change_taken_as_resolved": "0.95 eV"}, "conduction offset": {"bar": "missed, with a mean error in a change of 0.70 eV, against a bar of 0.35 and 1.42 for predicting no change", "least_change_taken_as_resolved": "0.95 eV"}}}, "known_limit": "Our DFT code often warns that a k-mesh, which is shifted off Γ, lacks the crystal's symmetry. For 107 bulk crystals with that warning, the HSE06 gaps were within 0.1 eV of VASP's. Its effect on the slabs is untested.", "warnings": ["Nothing tests how far the two crystals would react in time, or whether this interface could be grown. Other faces, endings or oxygen contents can give very different values."], "caution": "Some of these results are doubtful; see the notes after them.", "substrate": {"formula": "CaO2", "space_group": "I4/mmm", "lattice_lengths_A": [3.273, 3.273, 6.634], "face": "(001)", "cells_in_the_ending": 1, "outer_planes_before_relaxing": "O, Ca at 0.8 Å, O at 1.5 Å", "on_the_relaxed_bare_face": "each element's outermost atom lies at a depth of 0.0 Å for O and 0.8 Å for Ca", "hse06_gap_eV": 5.11, "r2scan_rvv10_gap_without_spin_orbit_coupling_eV": 3.51, "spin_orbit_coupling_included": false, "bare_ionisation_energy_eV": 6.45, "bare_electron_affinity_eV": 1.34}, "film": {"formula": "TeO2", "space_group": "P4_12_12", "lattice_lengths_A": [4.776, 4.776, 7.6], "face": "(101)", "cells_in_the_ending": 1, "outer_planes_before_relaxing": "TeO₂, TeO at 0.9 Å, O at 1.2 Å, TeO at 1.7 Å", "on_the_relaxed_bare_face": "each element's outermost atom lies at a depth of 0.0 Å for O and 0.1 Å for Te", "note": "The lattice lengths are the unstrained crystal's, and the bare levels the strained film's.", "hse06_gap_eV": 4.13, "r2scan_rvv10_gap_without_spin_orbit_coupling_eV": 3.46, "spin_orbit_coupling_included": true, "bare_ionisation_energy_eV": 7.14, "bare_electron_affinity_eV": 3.02}, "fit": "1 cell of TeO₂(101) on 4 of CaO₂(001), with [010] along [110], in 42.9 Å² and 132 atoms; the film is strained by +3.1% and −3.1% in the plane and +0.5% along its normal", "values": {"valence_offset_eV": -0.87, "conduction_offset_eV": -1.86, "work_of_separation_J_per_m2": 0.65, "shortest_distance_across_A": 2.23, "interface_dipole_eV": -0.17, "alignment": "staggered (type II), with the lower conduction edge in TeO₂ and the higher valence edge in CaO₂"}, "standard_errors": {}, "definitions": {"valence_offset_eV": "The film's valence edge less the substrate's.", "conduction_offset_eV": "The film's conduction edge less the substrate's.", "work_of_separation_J_per_m2": "The energy to part the interface into two relaxed slabs, with the film still strained.", "shortest_distance_across_A": "The shortest distance between an atom of the substrate and one of the film.", "interface_dipole_eV": "How far joining raises the film's levels against the substrate's, from where a common vacuum level puts them."}, "search": ["the learned potential PET-MAD, with D3's dispersion, relaxed 32 placings, and has a work of separation of 0.63 J/m² for this one", "CaO₂ ends, before relaxing and in one cell of its face, in O, Ca at 0.8 Å, O at 1.5 Å", "TeO₂ ends, before relaxing and in one cell of its face, in TeO₂, TeO at 0.9 Å, O at 1.2 Å, TeO at 1.7 Å", "TeO₂ is chiral, and the search may have laid it in either hand"], "other_endings": [], "bonding": "shortest distance across 2.23 Å (Te–O, the film's atom first); contacts within 1.17 times their covalent radii and 0.7 Å of both atoms' shortest: Te–O 2.3 per nm² at 2.23 Å, O–Ca 7.0 per nm² at 2.44–2.69 Å", "structure": {"cell_A": [[3.273, 3.273, 0.0], [-6.546, 6.546, 0.0], [0.0, 0.0, 53.76]], "symbols": "O Ca O O Ca O O Ca O O Ca O O Ca O O Ca O O Ca O O Ca O O Ca O O Ca O O Ca O O Ca O O Ca O O Ca O O Ca O O Ca O O Ca O O Ca O O Ca O O Ca O O Ca O O Ca O O Ca O O Ca O Te O O O Te O O Te O O O Te Te O O O Te O O Te O O O Te Te O O O Te O O Te O O O Te Te O O O Te O O Te O O O Te Te O O O Te O O Te O O O Te", "substrate_atoms": 72, "positions_from_the_learned_potential_A": [[-0.0, 6.54, 7.15], [-1.64, 4.9, 7.98], [-0.0, 6.54, 8.66], [-1.65, 4.91, 10.52], [-0.01, 6.55, 11.28], [-1.64, 4.91, 12.01], [-3.27, 3.27, 13.83], [-1.64, 4.91, 14.58], [-3.27, 3.27, 15.33], [-1.64, 4.91, 17.14], [-3.27, 3.27, 17.89], [-1.64, 4.91, 18.65], [-3.27, 3.27, 20.46], [-1.66, 4.9, 21.24], [-0.02, 6.5, 21.94], [-1.51, 4.69, 23.72], [-0.14, 6.54, 24.26], [-1.82, 4.88, 25.17], [-3.28, 6.54, 7.15], [-1.64, 8.18, 7.98], [-3.27, 6.54, 8.66], [-1.65, 8.19, 10.52], [-3.28, 6.55, 11.28], [-4.91, 4.91, 12.01], [-3.27, 6.55, 13.83], [-1.64, 8.18, 14.58], [-3.27, 6.55, 15.33], [-1.64, 8.18, 17.14], [-3.27, 6.55, 17.89], [-1.64, 8.18, 18.65], [-3.27, 6.55, 20.46], [-4.89, 4.91, 21.32], [-3.31, 6.62, 21.96], [-4.52, 5.28, 23.85], [-3.41, 6.39, 25.8], [-1.76, 8.02, 25.16], [-3.28, 9.81, 7.15], [-4.91, 8.18, 7.98], [-3.27, 9.81, 8.66], [1.62, 1.64, 10.52], [3.26, 3.27, 11.28], [1.64, 1.64, 12.01], [0.0, 0.0, 13.83], [-4.91, 8.18, 14.58], [0.0, 0.0, 15.33], [-4.91, 8.18, 17.14], [0.0, 0.0, 17.89], [-4.91, 8.18, 18.65], [0.0, 0.0, 20.46], [-4.91, 8.17, 20.99], [-3.27, 9.8, 21.96], [1.64, 1.71, 24.71], [-6.42, 6.46, 24.28], [1.15, 1.2, 26.02], [-0.0, 3.26, 7.15], [1.63, 4.9, 7.98], [-0.0, 3.27, 8.66], [1.62, 4.91, 10.52], [-0.01, 3.27, 11.28], [-1.64, 1.64, 12.01], [0.0, 3.27, 13.83], [1.64, 4.91, 14.58], [0.0, 3.27, 15.33], [1.64, 4.91, 17.14], [0.0, 3.27, 17.89], [1.64, 4.91, 18.65], [0.0, 3.27, 20.46], [1.62, 4.89, 21.31], [0.06, 3.16, 21.96], [1.75, 4.78, 23.87], [-0.2, 3.25, 24.85], [1.33, 4.96, 25.3], [-1.17, 2.13, 46.51], [-2.11, 4.16, 46.45], [2.65, 3.55, 46.61], [-4.86, 5.33, 46.07], [-3.42, 8.24, 45.78], [0.59, 5.06, 45.42], [0.06, 2.37, 45.01], [-3.17, 4.62, 44.98], [-2.79, 6.47, 44.79], [-1.4, 4.53, 43.72], [-3.67, 8.95, 44.03], [0.32, 3.83, 43.75], [-5.57, 6.46, 42.58], [-0.44, 2.38, 42.41], [-4.71, 4.8, 42.43], [0.18, 5.9, 41.89], [-1.68, 6.12, 41.55], [2.78, 3.06, 41.4], [-4.39, 6.91, 40.87], [-1.33, 2.48, 40.73], [-1.57, 4.34, 40.41], [0.6, 2.8, 39.92], [-1.74, 7.0, 39.89], [-4.29, 8.42, 39.73], [-3.7, 4.59, 38.5], [-5.19, 7.11, 38.36], [-2.86, 2.89, 38.36], [2.02, 4.02, 37.81], [0.17, 4.26, 37.49], [-1.91, 7.76, 37.34], [-2.54, 5.05, 36.8], [0.53, 0.63, 36.67], [0.29, 2.49, 36.35], [-4.09, 7.5, 35.86], [0.11, 5.14, 35.82], [-2.44, 6.57, 35.67], [-1.85, 2.74, 34.44], [-3.34, 5.25, 34.3], [-1.0, 1.04, 34.29], [-2.68, 8.71, 33.74], [2.03, 2.41, 33.42], [-0.06, 5.9, 33.27], [-0.68, 3.2, 32.74], [-4.17, 5.3, 32.59], [-4.35, 7.15, 32.24], [-2.22, 5.52, 31.74], [1.98, 3.27, 31.74], [-0.52, 4.71, 31.59], [0.08, 0.83, 30.37], [-1.29, 3.44, 30.02], [-2.43, 8.92, 30.23], [-0.66, 6.93, 29.53], [-2.56, 7.03, 29.22], [1.81, 3.95, 29.24], [-5.29, 7.78, 28.68], [-2.2, 3.46, 28.37], [-2.32, 5.29, 27.93], [-0.2, 3.37, 27.39], [-2.72, 7.89, 27.59], [1.59, 2.76, 27.59]], "relaxed_positions_A": [[-0.0, 6.54, 7.15], [-1.64, 4.9, 7.98], [-0.0, 6.54, 8.66], [-1.65, 4.91, 10.52], [-0.01, 6.55, 11.28], [-1.64, 4.91, 12.01], [-3.27, 3.27, 13.83], [-1.64, 4.91, 14.58], [-3.27, 3.27, 15.33], [-1.64, 4.91, 17.14], [-3.27, 3.27, 17.89], [-1.64, 4.91, 18.65], [-3.27, 3.27, 20.46], [-1.67, 4.9, 21.24], [-0.04, 6.5, 21.94], [-1.5, 4.68, 23.72], [-0.14, 6.55, 24.24], [-1.81, 4.89, 25.16], [-3.28, 6.54, 7.15], [-1.64, 8.18, 7.98], [-3.27, 6.54, 8.66], [-1.65, 8.19, 10.52], [-3.28, 6.55, 11.28], [-4.91, 4.91, 12.01], [-3.27, 6.55, 13.83], [-1.64, 8.18, 14.58], [-3.27, 6.55, 15.33], [-1.64, 8.18, 17.14], [-3.27, 6.55, 17.89], [-1.64, 8.18, 18.65], [-3.27, 6.55, 20.46], [-4.9, 4.92, 21.32], [-3.32, 6.63, 21.96], [-4.5, 5.29, 23.83], [-3.41, 6.42, 25.73], [-1.75, 8.04, 25.13], [-3.28, 9.81, 7.15], [-4.91, 8.18, 7.98], [-3.27, 9.81, 8.66], [1.62, 1.64, 10.52], [3.26, 3.27, 11.28], [1.64, 1.64, 12.01], [0.0, 0.0, 13.83], [-4.91, 8.18, 14.58], [0.0, 0.0, 15.33], [-4.91, 8.18, 17.14], [0.0, 0.0, 17.89], [-4.91, 8.18, 18.65], [0.0, 0.0, 20.46], [-4.91, 8.17, 20.97], [-3.31, 9.79, 21.95], [1.67, 1.69, 24.71], [-6.42, 6.46, 24.25], [1.09, 1.22, 26.0], [-0.0, 3.26, 7.15], [1.63, 4.9, 7.98], [-0.0, 3.27, 8.66], [1.62, 4.91, 10.52], [-0.01, 3.27, 11.28], [-1.64, 1.64, 12.01], [0.0, 3.27, 13.83], [1.64, 4.91, 14.58], [0.0, 3.27, 15.33], [1.64, 4.91, 17.14], [0.0, 3.27, 17.89], [1.64, 4.91, 18.65], [0.0, 3.27, 20.46], [1.61, 4.89, 21.34], [0.06, 3.15, 21.95], [1.75, 4.78, 23.87], [-0.19, 3.25, 24.83], [1.32, 4.98, 25.29], [-1.16, 2.1, 46.46], [-2.1, 4.14, 46.4], [2.66, 3.52, 46.55], [-4.85, 5.3, 46.02], [-3.41, 8.21, 45.73], [0.6, 5.03, 45.37], [0.08, 2.34, 44.96], [-3.16, 4.59, 44.92], [-2.78, 6.45, 44.74], [-1.39, 4.5, 43.66], [-3.65, 8.92, 43.97], [0.34, 3.81, 43.7], [-5.56, 6.43, 42.53], [-0.42, 2.36, 42.35], [-4.7, 4.77, 42.37], [0.19, 5.88, 41.84], [-1.67, 6.09, 41.5], [2.79, 3.03, 41.35], [-4.38, 6.88, 40.82], [-1.31, 2.45, 40.68], [-1.56, 4.31, 40.36], [0.61, 2.77, 39.87], [-1.73, 6.97, 39.83], [-4.28, 8.4, 39.68], [-3.69, 4.57, 38.45], [-5.18, 7.08, 38.31], [-2.84, 2.86, 38.3], [2.03, 3.99, 37.75], [0.18, 4.23, 37.43], [-1.9, 7.73, 37.28], [-2.53, 5.02, 36.75], [0.54, 0.6, 36.61], [0.3, 2.46, 36.29], [-4.08, 7.47, 35.8], [0.12, 5.12, 35.77], [-2.43, 6.54, 35.61], [-1.84, 2.71, 34.38], [-3.33, 5.23, 34.24], [-0.99, 1.01, 34.24], [-2.66, 8.68, 33.69], [2.04, 2.38, 33.37], [-0.05, 5.87, 33.22], [-0.67, 3.17, 32.69], [-4.16, 5.28, 32.54], [-4.34, 7.13, 32.2], [-2.21, 5.49, 31.7], [1.99, 3.23, 31.7], [-0.53, 4.68, 31.54], [0.08, 0.81, 30.33], [-1.31, 3.42, 29.99], [-2.42, 8.92, 30.18], [-0.66, 6.94, 29.47], [-2.55, 7.03, 29.18], [1.84, 3.94, 29.18], [-5.3, 7.8, 28.67], [-2.18, 3.46, 28.32], [-2.3, 5.29, 27.9], [-0.2, 3.39, 27.38], [-2.74, 7.89, 27.56], [1.58, 2.74, 27.55]], "largest_force_eV_per_A": 0.059}, "notes_on_the_results": {"warnings": ["The joined cell has rearranged, moving an atom of Ca in CaO₂ by 1.2 Å, and another search could end elsewhere."]}, "run_times": ["structure search with the learned potential PET-MAD and D3 (132 atoms): 304 s on 16 vCPUs (Intel Xeon).", "r²SCAN+rVV10 potentials and edges of a bulk crystal in our DFT code, 2 runs (3 to 12 atoms): 4 to 5 s each on 16 vCPUs (AMD EPYC).", "HSE06 band edges of a bulk crystal in our DFT code, 2 runs (3 to 12 atoms): 6 to 10 s each on 16 vCPUs (AMD EPYC).", "r²SCAN+rVV10 relaxation of a slab in our DFT code, 3 runs (60 to 132 atoms): 61 to 472 s each on 16 vCPUs (AMD EPYC).", "r²SCAN+rVV10 single point of a slab in our DFT code, 3 runs (60 to 132 atoms): 27 to 215 s each on 16 vCPUs (AMD EPYC)."]}